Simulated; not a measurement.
{"film": "amorphous In–Ga–Zn oxide (In:Ga:Zn = 1:3:2)", "defect": "one F in place of an O", "series": "F atoms in place of O in amorphous In–Ga–Zn oxide (In:Ga:Zn = 1:3:2), from site to site", "method": "Plane-wave PAW DFT in our DFT code, at the one k-point (¼, ¼, ¼) and at the film's own fixed lattice. r²SCAN found the structures, with the middle of a smooth cutoff at 330 eV in the searches and then at 540 eV. HSE06, DD-PBE0 and HISS are single points at those structures, at 510 eV. DD-PBE0 has 1/ε∞ = 0.294 of exact exchange, by the film's calculated ε∞, and HISS is a double range-separated hybrid. An even number of electrons was relaxed without spin, and then tested for a lower magnetic state in r²SCAN, but not in the hybrids. \"HSE06, relaxed\" is no single point, but has each structure converged again in HSE06. At each charge DFT relaxed starting structures about the site. Where a first round of those gave a form of the wanted sort, with an even number of electrons, a learned potential proposed more. The lowest form of that sort was taken, which needn't be the lowest in the cell. Where hops were searched, it then settled, step by step, into any lower minimum that it reaches with its charge kept, either over less than 0.2 eV or, if that minimum is no hop away, by a way no higher than its lowest hop. The film wasn't annealed about it. At +1 it's the ion F⁻ at the chosen O's site, or within 2.5 Å of it. At −1, r²SCAN searched for a form that traps two further electrons on metals, of which one lies within 4.2 Å of that site or of the ion. Where there is none, or the level (+1/−1) lies over the conduction edge, it's a shallow donor as far as this search shows, and any such trap is at most metastable. Its starts had the ion at or beside its site, so that form and level are for an ion that has had no time to diffuse away. Parting into a neutral vacancy and a distant ion is often lower, and is estimated apart, where both were calculated. That adds the vacancy's formation energy to that of the added ion that is its cell's lowest in r²SCAN, with no interaction or barrier. Charge 0 wasn't searched, since all three traps of one electron that we tested gave it to the band in a larger cell. A hop moves the defect by over 1.5 Å, or changes which anions are bonded to each other. It keeps its charge all the way, and in r²SCAN has a barrier back of at least 0.15 eV. Ways on which the charge leaves for a band weren't aimed at, and don't count. A move of under 2.5 Å counts only if the ion both loses a metal and gains one. Changing places with an O was hardly searched. A hop may only cross the void that it's in, and leaving that can take several times as much, so the lowest doesn't show how mobile it is. Its hops were aimed at places between the film's atoms. Most leave its own site vacant, though an O may move in. Those by way of a second vacancy, which may be far lower, weren't searched. A hop's barrier is r²SCAN's highest saddle over the start, with no zero-point energy or correction for images. Where it has several, those within 0.1 eV of that one were tested too, and some lower ones, as where its prefactor is large. Its rate adds the waiting time over any of them that lengthens the wait by a quarter or more in some method. An untested one may still be the slowest. A rate is along that one way, and counts no time in any minimum but the start. A hop's end may fall further. A single hop may be undone, so these aren't the activation energies of diffusion. Climbing-image nudged elastic bands (NEBs) ran towards the likeliest neighbouring minima. A saddle was sought at each hump, and any that converged was relaxed down both sides, until saddles, or NEBs with no hump, joined the two ends, or a few rounds had run. The lowest hops found are given, with each sort of end in turn. Rates are from harmonic transition-state theory with quantum modes and no thermal expansion, times Skodje and Truhlar's tunnelling factor for a parabolic barrier. A prefactor is one saddle's rate divided by exp(−barrier/kT), so it includes the zero-point energy, which the barrier leaves out. Every method's rate has r²SCAN's prefactor, in which any other mode within 15 cm⁻¹ of zero counts as 15. The modes are the whole cell's, at the lower cutoff. Structures and charges are r²SCAN's. A way that was still unjoined after a few rounds of NEBs was dropped, unless those put it under every joined hop, in which case more were run. In, Ga and Zn count as bonded to O, F or N within 2.65, 2.35 and 2.5 Å, and to Cl within 0.35 more. Two anions are bonded within 2.1 Å, or 2.3 with Cl. A metal's count of O leaves out an added O₂. Its bond to O is broken or made if it passes that length by 0.15 Å on both sides.", "film's_making": "The film is modelled by 8 cubic, periodic and stoichiometric cells of 168 atoms, with no surface and no hydrogen of their own. A learned potential cooled each from a melt, at 10 K/ps from 1,900 to 700 K, at no pressure. r²SCAN relaxed the cells to zero pressure, though a cube keeps a shear stress of about 1 GPa, and aged them: it put a vacancy (neutral, and +2) or a proton at each O, or a hydride beside each metal atom, relaxed, undid that and relaxed again, and kept any form that was over 0.04 eV lower with no O–O or metal–metal bond. A wider search can still find lower ones. A sputtered or ALD film isn't made so, and its structure may differ.", "known_errors": "At 14 sites of seven such defects in two compositions, r²SCAN's search was repeated with about twice the starts and paths. Two, of F and Cl in an O's place, found lower starts and hadn't ended. Of the others' 14 lowest barriers, eight stayed within 0.05 eV, and six fell, by 3 to 23%, so a lower hop is often missed. Converged again in cells four times as large, in r²SCAN at the lower cutoff, 13 barriers moved by 0.06 eV (root mean square; 4% of their mean), and one of them by about 20%. Another, which moves 26 atoms, didn't converge there. At the same structures, 94 r²SCAN barriers, none of them O₂'s, differed in VASP by 0.05 eV (root mean square; 4% of their mean), and the oxide ion's by 9%. Against the RPA at the same structures, 131 barriers of F, Cl, N₂ and the oxide ion differed by 8% in r²SCAN, 4% in HSE06, 5% in DD-PBE0 and 14% in HISS (root mean squares, over their mean of 1.3 eV). These defects' prefactors weren't tested, and nor was the harmonic approximation.", "lab_check": "We know of no measured barrier or rate that is surely this defect's, so these values are unchecked.", "cell": {"atoms": "In12 Ga36 Zn24 O96", "side_Å": 12.89, "film's_density_g/cm³": 5.48}, "site": "cell 5, site 78 (InGaZn2), an O that was chosen at random, apart from its cell's others", "charges": [{"charge": "+1", "start": {"it_is": "a fluoride ion", "its_anions": [{"atom": "F", "its_metals_(and_how_many_O_each_has)": "Ga at 1.81 Å (3 O), Zn at 2.10 Å (3 O), Zn at 2.37 Å (4 O)", "Bader_charge_e": -0.79}]}, "search": "18 relaxations at neighbouring places, 11 NEBs and 8 saddles, some of which may be the same", "hops": [{"hop": "F moves to another place", "its_move_Å": 3.84, "its_metals": {"kept": "Ga", "lost": "Zn2", "gained": "InZn"}, "from_its_site_at_the_start_and_the_end_Å": [0.7, 4.0], "an_O_ends_within_1_Å_of_where_it_was": false, "saddles_on_the_way": 1, "film's_change": {"furthest_move": "F by 3.84 Å", "move_over_0.5_Å": "1 F and 2 O", "bonds_broken": "1 Zn–O"}, "saddle": {"its_unstable_mode_moves_most": "F", "its_anions": [{"atom": "F", "its_metals_(and_how_many_O_each_has)": "Ga at 1.84 Å (3 O), Zn at 2.24 Å (4 O)", "Bader_charge_e": -0.77}], "atoms_within_3.5_Å_of_the_moving_F_xyz": "F 0.00 0.00 0.00; Ga 1.65 -0.15 -0.81; Zn -0.63 1.89 -1.03; O 0.63 0.47 -2.27; O -0.43 -2.33 0.88; O -1.63 2.00 0.65; O 2.58 -0.17 0.81; Ga -0.57 1.67 2.15; O 0.99 2.27 1.35; Ga -1.27 -1.35 2.24; Ga -1.56 -2.41 -0.54; O -0.33 0.03 2.94; Zn -1.30 -0.15 -2.75; O -2.50 -1.14 -1.52; O -2.83 -0.64 1.35; Ga -3.18 1.04 0.72; Ga 2.67 1.60 1.51", "imaginary_wavenumber_cm⁻¹": 42}, "end": {"it_is": "a fluoride ion", "its_anions": [{"atom": "F", "its_metals_(and_how_many_O_each_has)": "Ga at 1.88 Å (3 O), Zn at 2.03 Å (3 O), In at 2.57 Å (6 O)", "Bader_charge_e": -0.81}]}, "end_over_the_start_eV": {"r²SCAN": 1.65, "HSE06": 1.76, "DD-PBE0": 1.8, "HISS": 1.89, "HSE06, relaxed": 1.75}, "barrier_eV": {"r²SCAN": 1.97, "HSE06": 2.05, "DD-PBE0": 2.09, "HISS": 2.19, "HSE06, relaxed": 2.05}, "barrier's_range_across_methods": {"eV": 0.21, "percent_of_their_mean": 10}, "zero-point_change_eV": -0.02, "rates": {"100 °C": {"prefactor_THz": 10.0, "log10_of_the_rate_per_second": {"r²SCAN": -13.6, "HSE06": -14.6, "DD-PBE0": -15.2, "HISS": -16.5, "HSE06, relaxed": -14.6}, "range_in_decades": 2.9}, "250 °C": {"prefactor_THz": 9.7, "log10_of_the_rate_per_second": {"r²SCAN": -6.0, "HSE06": -6.7, "DD-PBE0": -7.1, "HISS": -8.1, "HSE06, relaxed": -6.7}, "range_in_decades": 2.1}, "400 °C": {"prefactor_THz": 9.5, "log10_of_the_rate_per_second": {"r²SCAN": -1.8, "HSE06": -2.3, "DD-PBE0": -2.6, "HISS": -3.4, "HSE06, relaxed": -2.3}, "range_in_decades": 1.6}}}], "barriers_of_the_other_hops_that_were_found,_in_r²SCAN_at_the_lower_cutoff_eV": [1.98, 2.86, 2.87, 3.38], "notes": ["r²SCAN's search also met a minimum 0.42 eV under the start, with the defect 2.9 Å away and 3 of the atoms moved by over 0.5 Å."]}], "note_on_the_runs": "A run of rough relaxations has up to four, with the time of all and the steps of the longest.", "run_times": ["rough r²SCAN relaxations of a search, in our DFT code, 5 runs (168 atoms): 378 to 1,040 s each on 4 vCPUs (AMD EPYC, Intel Xeon).", "rough r²SCAN bands, with their saddles and descents, in our DFT code, 11 runs (168 atoms): 226 to 8,556 s each on 4 vCPUs (AMD EPYC, AMD EPYC 9755, Intel Xeon).", "r²SCAN saddle search and single point, in our DFT code (168 atoms): 343 s on 8 vCPUs (AMD EPYC).", "single points in HSE06, DD-PBE0, HISS, with the search for lower states, in our DFT code, 2 runs (168 atoms): 43 to 49 s each on one H100.", "HSE06 saddle search and single point, in our DFT code (168 atoms): 32 s on one H100.", "r²SCAN relaxation and single point, in our DFT code (168 atoms): 200 s on 8 vCPUs (AMD EPYC).", "HSE06 relaxation and single point, in our DFT code (168 atoms): 24 s on one H100.", "the whole cell's rough r²SCAN force constants, by finite differences, in our DFT code, 2 runs (168 atoms): 207 to 238 s each on one H100."]}